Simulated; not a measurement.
{"material": "Fm-3m Mg₂Sn(110) on C2/c LaNbO₄(110)", "family": "junctions of semiconductors and insulators", "design": {"substrate": "LaNbO4", "film": "Mg2Sn", "fit": 1}, "method": "One abrupt interface between two stoichiometric slabs in vacuum, at 0 K, with the film strained to the substrate. Indices are on the axes of each space group's standard setting. Each crystal was relaxed beforehand in r²SCAN+rVV10 in VASP. The learned potential PET-MAD ranked its faces and endings, and with D3 chose the arrangement, and but for magnetic metals and some other magnets set the film's thinning and inner displacements and each slab's far face, which DFT holds as they are. r²SCAN+rVV10 in our DFT code (PAW, 480 eV, dipole correction) relaxed up to 6 Å on each side of the interface, and the same atoms of each slab alone, for up to three pairs of endings. The values are those of the pair with the highest work of separation less the cost of its two cuts, which is the potential's less what the bare slabs gain in DFT. Band edges are those of the unstrained bulk crystals in HSE06, plus any spin–orbit shift from r²SCAN in VASP, lined up by the atoms' potentials in each slab's middle, and followed to the interface along any field there.", "check_against_measurements": {"summary": "The valence offsets were compared with published measurements on 103 pairs, whatever face was measured, and the conduction offsets on 40, many of them derived from measured gaps. They were 0.91 and 0.93 eV off (root mean square). Half of the valence offsets were within 0.38 eV, but 19 missed by over 1 eV, and the worst by 3.9 eV. Sorted afterwards, those with a face that is said to be made neutral by a partly filled plane, or with a warning of a field, did no better than predicting no change, and those with a gap of over 6 eV were about 1.2 eV off. The work and the dipole are unchecked. About a fifth of the library was added after this comparison: most of its magnets, ordered alloys and semimetals, every crystal of over 24 atoms, and those with Pr, Nd or a noble gas.", "properties": {"valence offset": {"bar": "missed, with a mean error in a change of 0.92 eV, against a bar of 0.35 and 1.76 for predicting no change", "least_change_taken_as_resolved": "0.95 eV"}, "conduction offset": {"bar": "missed, with a mean error in a change of 0.70 eV, against a bar of 0.35 and 1.42 for predicting no change", "least_change_taken_as_resolved": "0.95 eV"}}}, "known_limit": "Our DFT code often warns that a k-mesh, which is shifted off Γ, lacks the crystal's symmetry. For 107 bulk crystals with that warning, the HSE06 gaps were within 0.1 eV of VASP's. Its effect on the slabs is untested.", "warnings": ["Nothing tests how far the two crystals would react in time, or whether this interface could be grown. Other faces, endings or oxygen contents can give very different values."], "caution": "Some of these results are doubtful; see the notes after them.", "substrate": {"formula": "LaNbO4", "space_group": "C2/c", "lattice_lengths_A": [7.321, 11.467, 5.193], "face": "(110)", "cells_in_the_ending": 1, "outer_planes_before_relaxing": "LaO, O at 0.5 Å, O at 0.8 Å, NbO at 1.4 Å", "on_the_relaxed_bare_face": "each element's outermost atom lies at a depth of 0.0 Å for O, 0.3 Å for La and 1.3 Å for Nb", "hse06_gap_eV": 5.26, "r2scan_rvv10_gap_without_spin_orbit_coupling_eV": 4.21, "spin_orbit_coupling_included": true, "bare_ionisation_energy_eV": 5.93, "bare_electron_affinity_eV": 0.67}, "film": {"formula": "Mg2Sn", "space_group": "Fm-3m", "lattice_lengths_A": [6.737, 6.737, 6.737], "face": "(110)", "cells_in_the_ending": 1, "outer_planes_before_relaxing": "Mg₂Sn, Mg₂Sn at 2.4 Å", "on_the_relaxed_bare_face": "each element's outermost atom lies at a depth of 0.0 Å for Sn and 0.3 Å for Mg", "note": "The lattice lengths are the unstrained crystal's, and the bare levels the strained film's.", "hse06_gap_eV": 0.04, "r2scan_rvv10_gap_without_spin_orbit_coupling_eV": 0.2, "spin_orbit_coupling_included": true, "bare_ionisation_energy_eV": 3.92, "bare_electron_affinity_eV": 3.87}, "fit": "3 cells of Mg₂Sn(110) on 3 of LaNbO₄(110), with [001] along [1-12], in 99.2 Å² and 234 atoms; the film is strained by +4.5% and −1.4% in the plane and −0.7% along its normal", "values": {"valence_offset_eV": 4.17, "conduction_offset_eV": -1.05, "work_of_separation_J_per_m2": 0.8, "shortest_distance_across_A": 2.0, "interface_dipole_eV": 2.16, "alignment": "straddling (type I), with the lower conduction edge in Mg₂Sn and the higher valence edge in Mg₂Sn"}, "standard_errors": {}, "definitions": {"valence_offset_eV": "The film's valence edge less the substrate's.", "conduction_offset_eV": "The film's conduction edge less the substrate's.", "work_of_separation_J_per_m2": "The energy to part the interface into two relaxed slabs, with the film still strained.", "shortest_distance_across_A": "The shortest distance between an atom of the substrate and one of the film.", "interface_dipole_eV": "How far joining raises the film's levels against the substrate's, from where a common vacuum level puts them."}, "search": ["the learned potential PET-MAD, with D3's dispersion, relaxed 32 placings, and has a work of separation of 0.76 J/m² for this one", "LaNbO₄ ends, before relaxing and in one cell of its face, in LaO, O at 0.5 Å, O at 0.8 Å, NbO at 1.4 Å", "Mg₂Sn ends, before relaxing and in one cell of its face, in Mg₂Sn, Mg₂Sn at 2.4 Å"], "other_endings": [], "bonding": "shortest distance across 2.00 Å (Mg–O, the film's atom first); contacts within 1.17 times their covalent radii and 0.7 Å of both atoms' shortest: Mg–O 4.0 per nm² at 2.00–2.09 Å, Sn–La 3.0 per nm² at 3.27–3.91 Å, Mg–La 3.0 per nm² at 3.63–3.91 Å", "structure": {"cell_A": [[2.8, 6.368, 0.0], [-12.777, 6.368, 0.0], [0.0, 0.0, 56.0]], "symbols": "La O O O Nb O O Nb O O O La La O O O Nb O O Nb O O O La La O O O Nb O O Nb O O O La La O O O Nb O O Nb O O O La La O O O Nb O O Nb O O O La La O O O Nb O O Nb O O O La La O O O Nb O O Nb O O O La La O O O Nb O O Nb O O O La La O O O Nb O O Nb O O O La La O O O Nb O O Nb O O O La La O O O Nb O O Nb O O O La La O O O Nb O O Nb O O O La Mg Mg Sn Mg Mg Sn Mg Mg Sn Mg Mg Sn Mg Mg Sn Mg Mg Sn Mg Mg Sn Mg Mg Sn Mg Mg Sn Mg Mg Sn Mg Mg Sn Mg Mg Sn Mg Mg Sn Mg Mg Sn Mg Mg Sn Mg Mg Sn Mg Mg Sn Mg Mg Sn Mg Mg Sn Mg Mg Sn Mg Mg Sn Mg Mg Sn Mg Mg Sn Mg Mg Sn Mg Mg Sn Mg Mg Sn Mg Mg Sn Mg Mg Sn Mg Mg Sn Mg Mg Sn", "substrate_atoms": 144, "positions_from_the_learned_potential_A": [[-7.44, 10.89, 6.93], [-3.48, 6.42, 6.61], [-6.6, 8.71, 7.25], [-3.94, 9.36, 7.54], [-7.71, 7.32, 7.87], [-11.56, 6.0, 8.19], [-9.06, 4.52, 8.84], [-5.04, 9.45, 9.06], [-3.58, 7.5, 9.46], [-6.11, 8.2, 10.01], [-6.66, 3.81, 10.29], [-10.47, 5.91, 10.41], [-7.86, 8.57, 11.69], [-6.44, 10.64, 11.76], [-12.12, 6.26, 12.19], [-4.34, 6.93, 12.52], [-8.07, 4.96, 13.02], [-6.89, 3.55, 13.26], [-6.65, 8.51, 13.81], [-5.47, 7.1, 14.05], [-9.2, 5.13, 14.55], [-9.0, 12.16, 14.87], [-4.29, 7.79, 15.3], [-8.07, 9.85, 15.38], [-8.27, 6.16, 16.68], [-6.85, 8.23, 16.75], [-7.34, 3.85, 17.18], [-7.14, 10.89, 17.51], [-5.67, 8.92, 18.01], [-4.5, 7.5, 18.24], [-9.45, 12.47, 18.8], [-8.27, 11.05, 19.04], [-6.81, 9.08, 19.54], [-4.21, 9.75, 19.86], [-9.89, 5.38, 20.29], [-3.32, 7.44, 20.34], [-5.89, 10.12, 21.64], [-9.63, 12.15, 21.67], [-5.09, 7.8, 22.0], [-7.66, 8.64, 22.55], [-6.06, 6.51, 22.97], [-10.09, 5.06, 23.25], [-4.74, 10.04, 23.93], [-3.42, 8.76, 24.22], [-7.19, 6.81, 24.44], [-4.42, 7.29, 24.67], [-7.64, 9.54, 25.64], [-8.8, 5.26, 25.22], [0.15, 4.52, 6.93], [-8.67, 6.42, 6.61], [0.99, 2.34, 7.25], [-9.13, 9.36, 7.54], [-0.12, 0.95, 7.87], [-1.18, 6.0, 8.19], [1.33, 4.52, 8.84], [-10.23, 9.45, 9.06], [-8.77, 7.5, 9.46], [-11.3, 8.2, 10.01], [-9.05, 10.18, 10.29], [-0.08, 5.91, 10.41], [-0.28, 2.21, 11.69], [1.14, 4.27, 11.76], [-1.74, 6.26, 12.19], [-9.53, 6.93, 12.52], [-10.46, 11.33, 13.02], [-9.28, 9.92, 13.26], [0.94, 2.14, 13.81], [-10.66, 7.1, 14.05], [1.18, 5.13, 14.55], [-1.41, 5.79, 14.87], [-9.49, 7.79, 15.3], [-0.48, 3.48, 15.38], [2.11, 6.16, 16.68], [0.73, 1.86, 16.75], [-9.73, 10.22, 17.18], [0.45, 4.52, 17.51], [-10.87, 8.92, 18.01], [-9.69, 7.5, 18.24], [-1.86, 6.1, 18.8], [-0.69, 4.69, 19.04], [0.78, 2.71, 19.54], [-9.41, 9.75, 19.86], [0.49, 5.38, 20.29], [-8.48, 7.45, 20.35], [-11.03, 10.1, 21.64], [-2.16, 5.79, 21.76], [-10.26, 7.79, 21.94], [0.02, 2.17, 22.45], [-11.25, 6.5, 22.9], [0.4, 5.18, 23.28], [-9.89, 10.03, 23.91], [-8.57, 8.72, 24.19], [-12.5, 6.67, 24.31], [-9.74, 7.33, 24.63], [-0.02, 3.17, 25.22], [1.56, 5.06, 25.27], [-5.04, 4.52, 6.93], [1.71, 6.42, 6.61], [-4.2, 2.34, 7.25], [-1.54, 2.99, 7.54], [-2.51, 7.32, 7.87], [-6.37, 6.0, 8.19], [-3.86, 4.52, 8.84], [-2.65, 3.08, 9.06], [-1.18, 1.13, 9.46], [-0.92, 8.2, 10.01], [-1.47, 3.81, 10.29], [-5.28, 5.91, 10.41], [-2.67, 8.57, 11.69], [-4.05, 4.27, 11.76], [-6.93, 6.26, 12.19], [0.86, 6.93, 12.52], [-2.87, 4.96, 13.02], [-1.7, 3.55, 13.26], [-4.25, 2.14, 13.81], [-0.28, 7.1, 14.05], [-4.01, 5.13, 14.55], [-6.6, 5.79, 14.87], [-1.9, 1.42, 15.3], [-5.67, 3.48, 15.38], [-3.08, 6.16, 16.68], [-1.66, 8.23, 16.75], [-2.15, 3.85, 17.18], [-4.74, 4.52, 17.51], [-3.28, 2.55, 18.01], [-2.11, 1.14, 18.24], [-7.06, 6.1, 18.8], [-5.88, 4.69, 19.04], [-4.42, 2.71, 19.54], [-1.82, 3.38, 19.86], [-4.7, 5.38, 20.29], [-0.86, 1.07, 20.35], [-3.5, 3.71, 21.64], [-7.31, 5.82, 21.79], [-2.52, 1.42, 22.34], [-2.37, 8.47, 22.65], [-0.93, 6.46, 22.97], [-4.95, 5.0, 23.25], [-2.36, 3.59, 23.82], [-1.05, 2.2, 24.03], [-1.78, 6.58, 24.59], [-1.79, 1.1, 25.46], [-5.31, 3.12, 25.7], [-3.55, 5.1, 25.16], [-7.5, 4.52, 49.11], [-6.03, 8.07, 49.11], [-7.49, 10.54, 49.39], [-8.17, 8.99, 46.95], [-9.62, 5.73, 46.95], [-6.77, 6.3, 46.96], [-7.45, 4.7, 44.56], [-6.08, 7.89, 44.56], [-7.49, 10.54, 44.56], [-8.18, 8.94, 42.19], [-9.61, 5.77, 42.19], [-6.76, 6.3, 42.19], [-7.45, 4.7, 39.83], [-6.08, 7.89, 39.83], [-7.49, 10.54, 39.83], [-8.18, 8.94, 37.46], [-9.61, 5.77, 37.46], [-6.76, 6.3, 37.46], [-7.45, 4.7, 35.09], [-6.08, 7.89, 35.09], [-7.49, 10.54, 35.09], [-8.18, 8.94, 32.73], [-9.61, 5.77, 32.73], [-6.76, 6.3, 32.73], [-7.32, 4.67, 30.3], [-6.21, 7.88, 30.26], [-7.43, 10.54, 30.26], [-7.97, 9.0, 27.53], [-9.34, 6.4, 28.76], [-6.74, 6.17, 27.83], [-11.76, 6.65, 49.11], [-10.29, 10.19, 49.11], [1.02, 6.3, 49.39], [0.35, 4.74, 46.95], [-1.1, 1.48, 46.95], [-11.03, 8.42, 46.96], [-11.71, 6.82, 44.56], [-10.34, 10.02, 44.56], [1.03, 6.3, 44.56], [0.34, 4.7, 42.19], [-1.09, 1.53, 42.19], [-11.02, 8.42, 42.19], [-11.71, 6.82, 39.83], [-10.34, 10.02, 39.83], [1.03, 6.3, 39.83], [0.34, 4.7, 37.46], [-1.09, 1.53, 37.46], [-11.02, 8.42, 37.46], [-11.71, 6.82, 35.09], [-10.34, 10.02, 35.09], [1.03, 6.3, 35.09], [0.34, 4.7, 32.73], [-1.09, 1.53, 32.73], [-11.02, 8.42, 32.73], [-11.87, 7.11, 30.21], [-10.17, 10.03, 30.39], [1.05, 6.33, 30.41], [0.16, 4.24, 28.83], [-0.85, 2.19, 26.87], [-10.88, 8.6, 27.89], [-3.24, 2.4, 49.11], [-1.77, 5.95, 49.11], [-3.24, 8.42, 49.39], [-3.91, 6.87, 46.95], [-5.36, 3.6, 46.95], [-2.51, 4.18, 46.96], [-3.19, 2.58, 44.56], [-1.82, 5.77, 44.56], [-3.23, 8.42, 44.56], [-3.92, 6.82, 42.19], [-5.35, 3.65, 42.19], [-2.5, 4.17, 42.19], [-3.19, 2.58, 39.83], [-1.82, 5.77, 39.83], [-3.23, 8.42, 39.83], [-3.92, 6.82, 37.46], [-5.35, 3.65, 37.46], [-2.5, 4.17, 37.46], [-3.19, 2.58, 35.09], [-1.82, 5.77, 35.09], [-3.23, 8.42, 35.09], [-3.92, 6.82, 32.73], [-5.35, 3.65, 32.73], [-2.5, 4.17, 32.73], [-3.13, 2.55, 30.29], [-1.79, 5.87, 30.48], [-3.25, 8.44, 30.32], [-4.09, 6.47, 28.51], [-5.31, 3.41, 27.69], [-2.51, 4.22, 28.13]], "relaxed_positions_A": [[-7.44, 10.89, 6.93], [-3.48, 6.42, 6.61], [-6.6, 8.71, 7.25], [-3.94, 9.36, 7.54], [-7.71, 7.32, 7.87], [-11.56, 6.0, 8.19], [-9.06, 4.52, 8.84], [-5.04, 9.45, 9.06], [-3.58, 7.5, 9.46], [-6.11, 8.2, 10.01], [-6.66, 3.81, 10.29], [-10.47, 5.91, 10.41], [-7.86, 8.57, 11.69], [-6.44, 10.64, 11.76], [-12.12, 6.26, 12.19], [-4.34, 6.93, 12.52], [-8.07, 4.96, 13.02], [-6.89, 3.55, 13.26], [-6.65, 8.51, 13.81], [-5.47, 7.1, 14.05], [-9.2, 5.13, 14.55], [-9.0, 12.16, 14.87], [-4.29, 7.79, 15.3], [-8.07, 9.85, 15.38], [-8.27, 6.16, 16.68], [-6.85, 8.23, 16.75], [-7.34, 3.85, 17.18], [-7.14, 10.89, 17.51], [-5.67, 8.92, 18.01], [-4.5, 7.5, 18.24], [-9.45, 12.47, 18.8], [-8.27, 11.05, 19.04], [-6.81, 9.08, 19.54], [-4.21, 9.75, 19.86], [-9.89, 5.38, 20.29], [-3.32, 7.44, 20.36], [-5.88, 10.12, 21.66], [-9.63, 12.16, 21.69], [-5.09, 7.8, 21.99], [-7.64, 8.63, 22.56], [-6.06, 6.51, 22.98], [-10.11, 5.04, 23.26], [-4.72, 10.02, 23.92], [-3.41, 8.71, 24.21], [-7.21, 6.8, 24.44], [-4.49, 7.28, 24.64], [-7.66, 9.5, 25.64], [-8.81, 5.2, 25.22], [0.15, 4.52, 6.93], [-8.67, 6.42, 6.61], [0.99, 2.34, 7.25], [-9.13, 9.36, 7.54], [-0.12, 0.95, 7.87], [-1.18, 6.0, 8.19], [1.33, 4.52, 8.84], [-10.23, 9.45, 9.06], [-8.77, 7.5, 9.46], [-11.3, 8.2, 10.01], [-9.05, 10.18, 10.29], [-0.08, 5.91, 10.41], [-0.28, 2.21, 11.69], [1.14, 4.27, 11.76], [-1.74, 6.26, 12.19], [-9.53, 6.93, 12.52], [-10.46, 11.33, 13.02], [-9.28, 9.92, 13.26], [0.94, 2.14, 13.81], [-10.66, 7.1, 14.05], [1.18, 5.13, 14.55], [-1.41, 5.79, 14.87], [-9.49, 7.79, 15.3], [-0.48, 3.48, 15.38], [2.11, 6.16, 16.68], [0.73, 1.86, 16.75], [-9.73, 10.22, 17.18], [0.45, 4.52, 17.51], [-10.87, 8.92, 18.01], [-9.69, 7.5, 18.24], [-1.86, 6.1, 18.8], [-0.69, 4.69, 19.04], [0.78, 2.71, 19.54], [-9.41, 9.75, 19.86], [0.49, 5.38, 20.29], [-8.47, 7.45, 20.38], [-11.03, 10.12, 21.68], [-2.12, 5.79, 21.74], [-10.24, 7.8, 21.98], [0.02, 2.2, 22.46], [-11.24, 6.51, 22.94], [0.36, 5.19, 23.32], [-9.91, 10.02, 23.93], [-8.59, 8.69, 24.19], [-12.49, 6.7, 24.33], [-9.76, 7.3, 24.64], [-0.06, 3.16, 25.28], [1.56, 5.07, 25.31], [-5.04, 4.52, 6.93], [1.71, 6.42, 6.61], [-4.2, 2.34, 7.25], [-1.54, 2.99, 7.54], [-2.51, 7.32, 7.87], [-6.37, 6.0, 8.19], [-3.86, 4.52, 8.84], [-2.65, 3.08, 9.06], [-1.18, 1.13, 9.46], [-0.92, 8.2, 10.01], [-1.47, 3.81, 10.29], [-5.28, 5.91, 10.41], [-2.67, 8.57, 11.69], [-4.05, 4.27, 11.76], [-6.93, 6.26, 12.19], [0.86, 6.93, 12.52], [-2.87, 4.96, 13.02], [-1.7, 3.55, 13.26], [-4.25, 2.14, 13.81], [-0.28, 7.1, 14.05], [-4.01, 5.13, 14.55], [-6.6, 5.79, 14.87], [-1.9, 1.42, 15.3], [-5.67, 3.48, 15.38], [-3.08, 6.16, 16.68], [-1.66, 8.23, 16.75], [-2.15, 3.85, 17.18], [-4.74, 4.52, 17.51], [-3.28, 2.55, 18.01], [-2.11, 1.14, 18.24], [-7.06, 6.1, 18.8], [-5.88, 4.69, 19.04], [-4.42, 2.71, 19.54], [-1.82, 3.38, 19.86], [-4.7, 5.38, 20.29], [-0.86, 1.07, 20.38], [-3.49, 3.72, 21.66], [-7.3, 5.82, 21.78], [-2.52, 1.43, 22.32], [-2.37, 8.48, 22.61], [-0.94, 6.49, 22.98], [-4.98, 5.0, 23.25], [-2.35, 3.64, 23.83], [-1.06, 2.23, 24.05], [-1.87, 6.68, 24.57], [-1.85, 1.1, 25.41], [-5.34, 3.08, 25.69], [-3.59, 5.12, 25.17], [-7.46, 4.5, 49.1], [-5.99, 8.04, 49.1], [-7.46, 10.52, 49.38], [-8.13, 8.96, 46.94], [-9.58, 5.7, 46.94], [-6.73, 6.27, 46.94], [-7.41, 4.67, 44.55], [-6.05, 7.87, 44.55], [-7.46, 10.51, 44.55], [-8.14, 8.92, 42.18], [-9.58, 5.74, 42.18], [-6.73, 6.27, 42.18], [-7.41, 4.67, 39.82], [-6.05, 7.87, 39.81], [-7.46, 10.51, 39.82], [-8.14, 8.92, 37.45], [-9.58, 5.74, 37.45], [-6.73, 6.27, 37.45], [-7.41, 4.67, 35.08], [-6.05, 7.87, 35.08], [-7.46, 10.51, 35.08], [-8.14, 8.92, 32.72], [-9.58, 5.74, 32.72], [-6.73, 6.27, 32.72], [-7.3, 4.64, 30.32], [-6.14, 7.85, 30.29], [-7.41, 10.5, 30.19], [-7.98, 8.96, 27.54], [-9.3, 6.37, 28.76], [-6.69, 6.15, 27.84], [-11.72, 6.62, 49.1], [-10.25, 10.16, 49.1], [1.06, 6.27, 49.38], [0.39, 4.72, 46.94], [-1.07, 1.45, 46.94], [-10.99, 8.39, 46.94], [-11.67, 6.79, 44.55], [-10.3, 9.99, 44.55], [1.06, 6.27, 44.55], [0.38, 4.67, 42.18], [-1.06, 1.5, 42.18], [-10.99, 8.39, 42.18], [-11.67, 6.79, 39.82], [-10.3, 9.99, 39.81], [1.06, 6.27, 39.82], [0.38, 4.67, 37.45], [-1.06, 1.5, 37.45], [-10.99, 8.39, 37.45], [-11.67, 6.79, 35.08], [-10.3, 9.99, 35.08], [1.06, 6.27, 35.08], [0.38, 4.67, 32.72], [-1.06, 1.5, 32.72], [-10.99, 8.39, 32.72], [-11.8, 6.98, 30.27], [-10.17, 10.01, 30.4], [1.08, 6.32, 30.31], [0.16, 4.17, 28.86], [-0.88, 2.11, 26.89], [-10.9, 8.52, 27.9], [-3.21, 2.37, 49.1], [-1.73, 5.92, 49.1], [-3.2, 8.39, 49.38], [-3.87, 6.84, 46.94], [-5.32, 3.58, 46.94], [-2.47, 4.15, 46.94], [-3.15, 2.55, 44.55], [-1.79, 5.74, 44.55], [-3.2, 8.39, 44.55], [-3.88, 6.79, 42.18], [-5.32, 3.62, 42.18], [-2.47, 4.15, 42.18], [-3.15, 2.55, 39.82], [-1.79, 5.74, 39.81], [-3.2, 8.39, 39.82], [-3.88, 6.79, 37.45], [-5.32, 3.62, 37.45], [-2.47, 4.15, 37.45], [-3.15, 2.55, 35.08], [-1.79, 5.74, 35.08], [-3.2, 8.39, 35.08], [-3.88, 6.79, 32.72], [-5.32, 3.62, 32.72], [-2.47, 4.15, 32.72], [-3.12, 2.54, 30.33], [-1.76, 5.85, 30.48], [-3.21, 8.43, 30.3], [-4.05, 6.48, 28.51], [-5.32, 3.38, 27.69], [-2.5, 4.19, 28.12]], "largest_force_eV_per_A": 0.054}, "notes_on_the_results": {"warnings": ["r²SCAN all but closes Mg₂Sn's gap, so its edges are less sure.", "The joined cell has rearranged, moving an atom of Mg in Mg₂Sn by 1.3 Å, and another search could end elsewhere."]}, "run_times": ["structure search with the learned potential PET-MAD and D3 (234 atoms): 620 s on 16 vCPUs (AMD EPYC).", "r²SCAN+rVV10 potentials and edges of a bulk crystal in our DFT code, 2 runs (3 to 12 atoms): 4 to 7 s each on 16 vCPUs (AMD EPYC).", "HSE06 band edges of a bulk crystal in our DFT code, 2 runs (3 to 12 atoms): 6 to 18 s each on 16 vCPUs (AMD EPYC, Intel Xeon).", "r²SCAN+rVV10 relaxation of a slab in our DFT code, 3 runs (90 to 234 atoms): 101 to 2,568 s each on 16 vCPUs (Intel Xeon).", "r²SCAN+rVV10 single point of a slab in our DFT code, 3 runs (90 to 234 atoms): 76 to 705 s each on 16 vCPUs (AMD EPYC, Intel Xeon)."]}